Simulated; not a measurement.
{"formula": "BaAu3Sn", "space_group": "I4mm", "property": "plasma frequency and Fermi velocity", "method": {"name": "r²SCAN", "program": "The DFT code and BoltzTraP2 26.3.1", "known_error": "In our tests on 28 metals, its plasma frequencies missed the measured ones by 13% in the median and were mostly too high, most of all in the magnets Fe and FeSn, at 1.7 and 2.6 times the measured."}, "notes": ["BoltzTraP2 interpolated the bands from 990 irreducible k-points. The sums over the Fermi surface are at 300 K, without spin–orbit coupling. The plasma frequency is Drude's, unscreened. All electrons are taken to have one mean free path λ, which isn't calculated. Correlations that make electrons heavier are left out."], "values": {"plasma_frequency_eV": 3.72, "rms_fermi_velocity_1e5_m_per_s": 5.49, "resistivity_times_mean_free_path_1e-16_ohm_m2": 21.6, "lowest_plasma_frequency_eV": 3.4, "highest_plasma_frequency_eV": 3.87, "resistivity_times_mean_free_path_along_best_axis_1e-16_ohm_m2": 20.2, "resistivity_times_mean_free_path_along_worst_axis_1e-16_ohm_m2": 25.1}, "structure": {"cell": {"a": 5.021, "c": 10.157}, "sites": [["Ba", "2a", 0, 0, 0], ["Au", "2a", 0, 0, 0.3735], ["Au", "4b", 0, 0.5, 0.2446], ["Sn", "2a", 0, 0, 0.638]], "relaxed_in": "r²SCAN", "starting_structure": "a guess, made by putting other elements into another crystal's structure, and relaxing or resizing it with learned potentials"}, "ground_state": {"method": "r²SCAN", "program": "dft", "energy_above_hull_meV_per_atom": 15, "magnetic_order": "none"}, "notes_on_the_results": {"notes": ["The plasma frequency is 3.87 eV in the ab plane and 3.40 along c, with a root mean square of 3.72. On their own k-mesh, these sums have 0.45 states per eV and atom at the Fermi level.", "The resistivity times λ is 20.2 × 10⁻¹⁶ Ω m² in the ab plane and 25.1 along c, with a harmonic mean of 21.6."]}, "run_times": {"this_property": ["r²SCAN single point with band energies, 5 runs (5 atoms, 400 k-points): from 21 s (bands at 66 k-points) to 51 s (bands at 320 k-points) on 4 vCPUs (AMD EPYC), summing to 3.1 min.", "r²SCAN single point with band energies, 2 runs (5 atoms, 400 k-points): 18 s (bands at 990 k-points) and 21 s (bands at 380 k-points) on 16 vCPUs.", "BoltzTraP2, band interpolation and Boltzmann transport, 4 runs (5 atoms): from 5 s (3 bands, 66 irreducible k-points) to 11 s (4 bands, 990 irreducible k-points) on 4 vCPUs (AMD EPYC), summing to 29 s.", "Together these used 25 vCPU-minutes."]}}